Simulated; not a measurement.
{"formula": "La3Au2Sn4", "space_group": "C2/m", "property": "plasma frequency and Fermi velocity", "method": {"name": "r²SCAN", "program": "The DFT code and BoltzTraP2 26.3.1", "known_error": "In our tests on 28 metals, its plasma frequencies missed the measured ones by 13% in the median and were mostly too high, most of all in the magnets Fe and FeSn, at 1.7 and 2.6 times the measured."}, "notes": ["BoltzTraP2 interpolated the bands from 642 irreducible k-points. The sums over the Fermi surface are at 300 K, without spin–orbit coupling. The plasma frequency is Drude's, unscreened. All electrons are taken to have one mean free path λ, which isn't calculated. Correlations that make electrons heavier are left out."], "structure": {"cell": {"a": 12.104, "b": 4.705, "c": 9.147, "beta": 102.99}, "sites": [["La", "2a", 0, 0, 0], ["La", "4i", 0.3406, 0, 0.3347], ["Au", "4i", 0.4194, 0, 0.7411], ["Sn", "4i", 0.0772, 0, 0.4014], ["Sn", "4i", 0.2708, 0, 0.9211]], "relaxed_in": "r²SCAN", "starting_structure": "a guess, made by putting other elements into a known structure and scaling its cell"}, "values": {"plasma_frequency_eV": 2.51, "rms_fermi_velocity_1e5_m_per_s": 3.51, "resistivity_times_mean_free_path_1e-16_ohm_m2": 30.2, "lowest_plasma_frequency_eV": 1.98, "highest_plasma_frequency_eV": 3.09, "resistivity_times_mean_free_path_along_best_axis_1e-16_ohm_m2": 22.2, "resistivity_times_mean_free_path_along_worst_axis_1e-16_ohm_m2": 37.9}, "ground_state": {"method": "r²SCAN", "program": "dft", "energy_above_hull_meV_per_atom": 19, "magnetic_order": "none"}, "notes_on_the_results": {"notes": ["The plasma frequency is 3.09 eV along b, 2.33 at 20° from c and 1.98 at 8° from [101], with a root mean square of 2.51. On their own k-mesh, these sums have 0.55 states per eV and atom at the Fermi level.", "The resistivity times λ is 22.2 × 10⁻¹⁶ Ω m² along b, 35.9 at 15° from [101] and 37.9 along [10−1], with a harmonic mean of 30.2."]}, "run_times": {"this_property": ["r²SCAN single point with band energies, 5 runs (9 atoms, 200 k-points): from 13 s (bands at 86 k-points) to 33 s (bands at 642 k-points) on 16 vCPUs (AMD EPYC), summing to 1.9 min.", "BoltzTraP2, band interpolation and Boltzmann transport, 3 runs (9 atoms, 4 bands): from 2 s (86 irreducible k-points) to 4 s (642 irreducible k-points) on 4 vCPUs (AMD EPYC), summing to 9 s.", "Together these used 30 vCPU-minutes."]}}